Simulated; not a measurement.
{"series": "On surfaces of ZrF₄, a metal atom takes 2 PMe₃", "what_changes": "the face or the site", "about": "These values are gathered from the members' own records, and the series may have further members that aren't given here. A pair of members is compared in the methods that have both. The methods disagree on it if two put it in opposite orders, each by more than any stated margin, and it's otherwise too close to tell if one is within that margin. Signs are counted likewise. A percentage is null where the mean size is within the margin. Agreement between methods doesn't show that they're right.", "quantities": [{"quantity": "the energy to take up the last ligand, in eV", "methods_and_checks": ["A model of a step in thermal atomic layer etching. Materials and reagents are varied systematically, so this pair needn't be a known or workable etch. Each value is the energy of its equation's right side less the left, so a large positive one is a very unfavourable step. What isn't in square brackets is a gas. Each gas is the one written molecule, though some would condense or form dimers, as those of Al and Ga do strongly. Plane-wave PAW DFT, with no zero-point terms. Learned potentials proposed the structures, r²SCAN+rVV10 converged them, and any other method is a single point on those. RPBE has no dispersion term, so can put a state that dispersion binds, as it does a large adsorbed molecule, far too high. This sort of step hasn't been checked against measurements on surfaces. With two or more ligands on the atom, one search alone can miss a far lower form. "], "members": [{"member": "amorphous ZrF₄", "note": "[Zr with 1 PMe₃] + PMe₃ → [Zr with 2 PMe₃]. PMe₃ is trimethylphosphine. By a learned potential, the surface with 2 PMe₃ on its Zr atom is metastable by about 0.6 eV. Its own record lists a doubt.", "r²SCAN+rVV10": -0.97, "HSE06-D3(BJ)": -0.9, "rev-vdW-DF2": -0.69, "RPBE": 0.71, "ωB97M-V": -0.97}, {"member": "β-ZrF₄(-111)", "note": "[Zr with 1 PMe₃] + PMe₃ → [Zr with 2 PMe₃]. PMe₃ is trimethylphosphine. By a learned potential, the surface with 2 PMe₃ on its Zr atom is metastable by about 0.6 eV.", "HSE06-D3(BJ)": -0.67, "rev-vdW-DF2": -0.46, "RPBE": 0.77, "ωB97M-V": -0.67}, {"member": "β-ZrF₄(100)", "note": "[Zr with 1 PMe₃] + PMe₃ → [Zr with 2 PMe₃]. PMe₃ is trimethylphosphine. By a learned potential, the surface with 2 PMe₃ on its Zr atom is metastable by about 1.1 eV.", "r²SCAN+rVV10": -0.5, "HSE06-D3(BJ)": -0.4, "rev-vdW-DF2": -0.25, "RPBE": 1.13, "ωB97M-V": -0.47}, {"member": "β-ZrF₄(100) with one added ZrF₄ unit", "note": "[Zr with 1 PMe₃] + PMe₃ → [Zr with 2 PMe₃]. It starts from a rebuilt surface, 0.06 eV below the prepared one in r²SCAN+rVV10, in which the Zr atom has 6 F as neighbours. HSE06-D3(BJ), rev-vdW-DF2 and above all RPBE put the prepared surface below the rebuilt one, which shifts their values wherever only one side is rebuilt. With 2 PMe₃, 1 of the surface's own F has gone to a new site, and that state's energy includes this, on which the methods can differ much. PMe₃ is trimethylphosphine. By a learned potential, the surface with 1 PMe₃ on its Zr atom is metastable by about 1.6 eV.", "r²SCAN+rVV10": -1.16, "HSE06-D3(BJ)": -1.24, "rev-vdW-DF2": -1.08, "RPBE": -0.39, "ωB97M-V": -1.13}]}, {"quantity": "the energy for the atom to leave with its ligands, in eV", "methods_and_checks": ["A model of a step in thermal atomic layer etching. Materials and reagents are varied systematically, so this pair needn't be a known or workable etch. Each value is the energy of its equation's right side less the left, so a large positive one is a very unfavourable step. What isn't in square brackets is a gas. Each gas is the one written molecule, though some would condense or form dimers, as those of Al and Ga do strongly. Plane-wave PAW DFT, with no zero-point terms. Learned potentials proposed the structures, r²SCAN+rVV10 converged them, and any other method is a single point on those. RPBE has no dispersion term, so can put a state that dispersion binds, as it does a large adsorbed molecule, far too high. This sort of step hasn't been checked against measurements on surfaces. With two or more ligands on the atom, one search alone can miss a far lower form. "], "members": [{"member": "amorphous ZrF₄", "note": "[Zr with 2 PMe₃] → [vacancy] + ZrF₄(PMe₃)₂. By a learned potential, the surface with 2 PMe₃ on its Zr atom is metastable by about 0.6 eV. Its own record lists a doubt.", "r²SCAN+rVV10": 3.79, "HSE06-D3(BJ)": 3.54, "rev-vdW-DF2": 2.96, "RPBE": 0.4, "ωB97M-V": 3.79}, {"member": "β-ZrF₄(-111)", "note": "[Zr with 2 PMe₃] → [vacancy] + ZrF₄(PMe₃)₂. By a learned potential, the surface with 2 PMe₃ on its Zr atom is metastable by about 0.6 eV.", "r²SCAN+rVV10": 3.01, "HSE06-D3(BJ)": 2.71, "rev-vdW-DF2": 2.11, "RPBE": -0.67, "ωB97M-V": 2.99}, {"member": "β-ZrF₄(100)", "note": "[Zr with 2 PMe₃] → [vacancy] + ZrF₄(PMe₃)₂. By a learned potential, the surface with 2 PMe₃ on its Zr atom is metastable by about 1.1 eV.", "r²SCAN+rVV10": 3.97, "HSE06-D3(BJ)": 3.58, "rev-vdW-DF2": 2.85, "RPBE": -0.55, "ωB97M-V": 3.99}, {"member": "β-ZrF₄(100) with one added ZrF₄ unit", "note": "[Zr with 2 PMe₃] → [vacancy] + ZrF₄(PMe₃)₂. It starts from a rebuilt surface, 0.06 eV below the prepared one in r²SCAN+rVV10, in which the Zr atom has 6 F as neighbours. HSE06-D3(BJ), rev-vdW-DF2 and above all RPBE put the prepared surface below the rebuilt one, which shifts their values wherever only one side is rebuilt. With 2 PMe₃, 1 of the surface's own F has gone to a new site, and that state's energy includes this, on which the methods can differ much. By a learned potential, the surface with 2 PMe₃ on its Zr atom is metastable by about 1.0 eV.", "r²SCAN+rVV10": 3.04, "HSE06-D3(BJ)": 2.77, "rev-vdW-DF2": 2.31, "RPBE": 0.14, "ωB97M-V": 3.0}], "agreement": {"margin": 0.03, "all methods but RPBE": {"on_each_member's_sign": {"agree": 4, "disagree": 0}, "on_each_pair's_order": {"agree": 4, "disagree": 1, "too_close_to_tell": 1}}, "all methods": {"on_each_member's_sign": {"agree": 2, "disagree": 2}, "on_each_pair's_order": {"agree": 3, "disagree": 2, "too_close_to_tell": 1}}, "HSE06-D3(BJ) against r²SCAN+rVV10": {"on_each_member's_sign": {"agree": 4, "disagree": 0}, "on_each_pair's_order": {"agree": 5, "disagree": 0, "too_close_to_tell": 1}, "mean_difference": -0.302, "mean_absolute_difference_as_percent_of_the_mean_size": 8.8, "mean_absolute_difference_in_changes_between_members_as_percent_of_their_mean_size": 12.4}, "rev-vdW-DF2 against r²SCAN+rVV10": {"on_each_member's_sign": {"agree": 4, "disagree": 0}, "on_each_pair's_order": {"agree": 4, "disagree": 1, "too_close_to_tell": 1}, "mean_difference": -0.895, "mean_absolute_difference_as_percent_of_the_mean_size": 25.9, "mean_absolute_difference_in_changes_between_members_as_percent_of_their_mean_size": 34.2}, "ωB97M-V against r²SCAN+rVV10": {"on_each_member's_sign": {"agree": 4, "disagree": 0}, "on_each_pair's_order": {"agree": 5, "disagree": 0, "too_close_to_tell": 1}, "mean_difference": -0.01, "mean_absolute_difference_as_percent_of_the_mean_size": 0.6, "mean_absolute_difference_in_changes_between_members_as_percent_of_their_mean_size": 5.5}, "RPBE against r²SCAN+rVV10": {"on_each_member's_sign": {"agree": 2, "disagree": 2}, "on_each_pair's_order": {"agree": 3, "disagree": 2, "too_close_to_tell": 1}, "mean_difference": -3.62, "mean_absolute_difference_as_percent_of_the_mean_size": 104.9, "mean_absolute_difference_in_changes_between_members_as_percent_of_their_mean_size": 141.9}}}, {"quantity": "the energy of the whole removal from this site, in eV", "methods_and_checks": ["A model of a step in thermal atomic layer etching. Materials and reagents are varied systematically, so this pair needn't be a known or workable etch. Each value is the energy of its equation's right side less the left, so a large positive one is a very unfavourable step. What isn't in square brackets is a gas. Each gas is the one written molecule, though some would condense or form dimers, as those of Al and Ga do strongly. Plane-wave PAW DFT, with no zero-point terms. Learned potentials proposed the structures, r²SCAN+rVV10 converged them, and any other method is a single point on those. RPBE has no dispersion term, so can put a state that dispersion binds, as it does a large adsorbed molecule, far too high. This sort of step hasn't been checked against measurements on surfaces. With two or more ligands on the atom, one search alone can miss a far lower form. "], "members": [{"member": "amorphous ZrF₄", "note": "[surface] + 2 PMe₃ → [vacancy] + ZrF₄(PMe₃)₂. Its own record lists a doubt.", "r²SCAN+rVV10": 1.31, "ωB97M-V": 1.4}, {"member": "β-ZrF₄(-111)", "note": "[surface] + 2 PMe₃ → [vacancy] + ZrF₄(PMe₃)₂.", "r²SCAN+rVV10": 1.08, "HSE06-D3(BJ)": 0.79, "rev-vdW-DF2": 0.61, "RPBE": -0.13, "ωB97M-V": 1.17}, {"member": "β-ZrF₄(100)", "note": "[surface] + 2 PMe₃ → [vacancy] + ZrF₄(PMe₃)₂.", "r²SCAN+rVV10": 1.79, "HSE06-D3(BJ)": 1.47, "rev-vdW-DF2": 1.15, "RPBE": -0.01, "ωB97M-V": 1.92}, {"member": "β-ZrF₄(100) with one added ZrF₄ unit", "note": "[surface] + 2 PMe₃ → [vacancy] + ZrF₄(PMe₃)₂. It starts from a rebuilt surface, 0.06 eV below the prepared one in r²SCAN+rVV10, in which the Zr atom has 6 F as neighbours. HSE06-D3(BJ), rev-vdW-DF2 and above all RPBE put the prepared surface below the rebuilt one, which shifts their values wherever only one side is rebuilt.", "r²SCAN+rVV10": 0.44, "HSE06-D3(BJ)": -0.09, "rev-vdW-DF2": -0.2, "ωB97M-V": 0.55}]}]}